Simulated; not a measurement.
{"formula": "Cu15Nb2V3Se20", "space_group": "P-42m", "property": "orbital make-up of the electronic states", "method": {"name": "r²SCAN, with Löwdin's projections of the states", "program": "our DFT code", "known_error": "In our tests on 61 crystals, our DFT code and VASP agreed within 0.05 eV on a centre and 1 point on a share nine times in ten, but another choice of orbitals often changes a share by 10 to 60% of itself, and typically moves a centre by 0.1 eV, or by 0.3 for an early metal's d and 0.7 for a metal's p."}, "notes": ["Our DFT code projects the states on free atoms' orbitals, made orthogonal by Löwdin's method, and our own script averages over energy, so counts and shares are approximate.", "A shell's centre is the mean energy of the middle 80% of its filled states, over all its element's atoms, and its marks are the means around their 10% and 90% points. Its count includes its share of the bonds, so a formally empty shell has one too.", "The shares of the highest filled and the lowest empty state are means over any states that are degenerate with them. Those within 0.3 eV can differ, since a flatter band nearby can outweigh that state.", "The rest of the states lies in shells that aren't named, such as most elements' outer s, or in no orbital, as between the atoms. Most metals' empty p shells aren't projected on, so their neighbours' counts and shares take in part of that weight.", "These states are calculated without spin–orbit coupling, which would split Se 4p.", "The remaining notes are on the crystal's structure and ground state.", "r²SCAN puts Cu's and Ag's filled d levels too high, so such a compound's gap is typically 0.6 to 1.1 eV too narrow, and can close."], "values": {"filled_shells": {"Cu 3d": {"electrons_per_atom": 9.7, "centre_eV": -2.44, "lower_mark_eV": -4.0, "upper_mark_eV": -1.2}, "Nb 4d": {"electrons_per_atom": 4.2, "centre_eV": -3.3, "lower_mark_eV": null, "upper_mark_eV": -1.2}, "V 3d": {"electrons_per_atom": 3.9, "centre_eV": -2.51, "lower_mark_eV": -5.8, "upper_mark_eV": -0.8}, "Se 4p": {"electrons_per_atom": 4.6, "centre_eV": -3.43, "lower_mark_eV": -5.2, "upper_mark_eV": -0.9}}, "shares_within_0.3_eV_of_the_valence_band_top_percent": {"Se 4p": 59, "Cu 3d": 37, "V 3d": 1, "the rest": 3}, "shares_within_0.3_eV_of_the_conduction_band_bottom_percent": {"V 3d": 67, "Se 4p": 19, "Cu 3d": 9, "Nb 4d": 1, "the rest": 4}, "shares_of_the_highest_filled_state_percent": {"Se 4p": 61, "Cu 3d": 37, "the rest": 2}, "shares_of_the_lowest_empty_state_percent": {"V 3d": 63, "Se 4p": 19, "Cu 3d": 10, "the rest": 8}}, "structure": {"cell": {"a": 5.615, "c": 28.05}, "sites": [["Cu", "1a", 0, 0, 0], ["Cu", "2f", 0.5, 0, 0.5], ["Cu", "2g", 0, 0, 0.2023], ["Cu", "2g", 0, 0, 0.4008], ["Cu", "4m", 0, 0.5, 0.1012], ["Cu", "4m", 0, 0.5, 0.3016], ["Nb", "2g", 0, 0, 0.1013], ["V", "1c", 0, 0, 0.5], ["V", "2g", 0, 0, 0.3016], ["Se", "4n", 0.2416, 0.2416, 0.2535], ["Se", "4n", 0.2419, 0.2419, 0.4519], ["Se", "4n", 0.2419, 0.2419, 0.6503], ["Se", "4n", 0.2508, 0.2508, 0.0505], ["Se", "4n", 0.2513, 0.2513, 0.8482]], "relaxed_in": "r²SCAN", "starting_structure": "a guess, made by putting other elements into another crystal's structure, and relaxing or resizing it with learned potentials"}, "ground_state": {"method": "r²SCAN", "program": "our DFT code", "energy_above_hull_meV_per_atom": 0, "magnetic_order": "none"}, "notes_on_the_results": {"notes": ["Part of Nb 4d lies far down, among the s bands, which pull its lower mark down to −8.1 eV, so that isn't given as a value.", "Energies are from the valence-band top, and states are counted down to −12 eV, or −17 for Nb 4d, V 3d and Se 4p. A shell may have gaps between its marks, so its centre is a mean and needn't be a level. Weight in a distant band can pull a mark far out, and the centre too."]}, "run_times": {"this_property": ["Our DFT code, r²SCAN single point with density of states (40 atoms, 75 k-points, 300-point k-mesh for the density of states): 12 min on 16 vCPUs (Intel Xeon)."]}}